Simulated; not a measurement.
{"material": "Pnnm FeSe₂(101) on I-42d CuAlSe₂(101)", "family": "junctions of semiconductors and insulators", "design": {"substrate": "CuAlSe2", "film": "FeSe2", "fit": 1}, "method": "One abrupt interface between two stoichiometric slabs in vacuum, at 0 K, with the film strained to the substrate. Indices are on the axes of each space group's standard setting. Each crystal was relaxed beforehand in r²SCAN+rVV10 in VASP. The learned potential PET-MAD ranked its faces and endings, and with D3 chose the arrangement, and but for magnetic metals and some other magnets set the film's thinning and inner displacements and each slab's far face, which DFT holds as they are. r²SCAN+rVV10 in our DFT code (PAW, 480 eV, dipole correction) relaxed up to 6 Å on each side of the interface, and the same atoms of each slab alone, for up to three pairs of endings. The values are those of the pair with the highest work of separation less the cost of its two cuts, which is the potential's. Band edges are those of the unstrained bulk crystals in HSE06, plus any spin–orbit shift, lined up by the atoms' potentials in each slab's middle, and followed to the interface along any field there. The spin–orbit shifts of CuAlSe₂ and FeSe₂ are from r²SCAN in VASP.", "check_against_measurements": {"summary": "The valence offsets were compared with published measurements on 103 pairs, whatever face was measured, and the conduction offsets on 40, many of them derived from measured gaps. They were 0.91 and 0.93 eV off (root mean square). Half of the valence offsets were within 0.38 eV, but 19 missed by over 1 eV, and the worst by 3.9 eV. Sorted afterwards, those with a face that is said to be made neutral by a partly filled plane, or with a warning of a field, did no better than predicting no change, and those with a gap of over 6 eV were about 1.2 eV off. The work and the dipole are unchecked. About a fifth of the library was added after this comparison: most of its magnets, ordered alloys and semimetals, every crystal of over 24 atoms, and those with Pr, Nd or a noble gas.", "properties": {"valence offset": {"bar": "missed, with a mean error in a change of 0.92 eV, against a bar of 0.35 and 1.76 for predicting no change", "least_change_taken_as_resolved": "0.95 eV"}, "conduction offset": {"bar": "missed, with a mean error in a change of 0.70 eV, against a bar of 0.35 and 1.42 for predicting no change", "least_change_taken_as_resolved": "0.95 eV"}}}, "known_limit": "Our DFT code often warns that a k-mesh, which is shifted off Γ, lacks the crystal's symmetry. For 107 bulk crystals with that warning, the HSE06 gaps were within 0.1 eV of VASP's. Its effect on the slabs is untested.", "warnings": ["Nothing tests how far the two crystals would react in time, or whether this interface could be grown. Other faces, endings or oxygen contents can give very different values."], "caution": "Some of these results are doubtful; see the notes after them.", "substrate": {"formula": "CuAlSe2", "space_group": "I-42d", "lattice_lengths_A": [5.575, 5.575, 11.013], "face": "(101)", "cells_in_the_ending": 1, "outer_planes_before_relaxing": "Cu, Se at 0.6 Å, Cu at 1.2 Å, Se at 1.9 Å", "on_the_relaxed_bare_face": "each element's outermost atom lies at a depth of 0.0 Å for Se, 0.7 Å for Cu and 2.1 Å for Al", "hse06_gap_eV": 2.31, "r2scan_rvv10_gap_without_spin_orbit_coupling_eV": 1.52, "spin_orbit_coupling_included": true, "bare_ionisation_energy_eV": 5.85, "bare_electron_affinity_eV": 3.54}, "film": {"formula": "FeSe2", "space_group": "Pnnm", "lattice_lengths_A": [4.77, 5.745, 3.572], "face": "(101)", "cells_in_the_ending": 1, "outer_planes_before_relaxing": "Se₂, Fe₂ at 0.6 Å, Se₂ at 1.2 Å, Se₂ at 2.9 Å", "on_the_relaxed_bare_face": "each element's outermost atom lies at a depth of 0.0 Å for Se and 0.7 Å for Fe", "note": "The lattice lengths are the unstrained crystal's, and the bare levels the strained film's.", "hse06_gap_eV": 1.55, "r2scan_rvv10_gap_without_spin_orbit_coupling_eV": 0.79, "spin_orbit_coupling_included": true, "bare_ionisation_energy_eV": 5.47, "bare_electron_affinity_eV": 3.92}, "fit": "2 cells of FeSe₂(101) on 2 of CuAlSe₂(101), with [010] along [010], in 68.8 Å² and 176 atoms; the film is strained by +3.6% and −2.9% in the plane and −0.1% along its normal", "values": {"valence_offset_eV": 0.22, "conduction_offset_eV": -0.54, "work_of_separation_J_per_m2": 0.37, "shortest_distance_across_A": 2.32, "interface_dipole_eV": -0.16, "alignment": "straddling (type I), with the lower conduction edge in FeSe₂ and the higher valence edge in FeSe₂"}, "standard_errors": {}, "definitions": {"valence_offset_eV": "The film's valence edge less the substrate's.", "conduction_offset_eV": "The film's conduction edge less the substrate's.", "work_of_separation_J_per_m2": "The energy to part the interface into two relaxed slabs, with the film still strained.", "shortest_distance_across_A": "The shortest distance between an atom of the substrate and one of the film.", "interface_dipole_eV": "How far joining raises the film's levels against the substrate's, from where a common vacuum level puts them."}, "search": ["the learned potential PET-MAD, with D3's dispersion, relaxed 32 placings of 2 pairs of endings, and has a work of separation of 0.46 J/m² for this one", "CuAlSe₂ ends, before relaxing and in one cell of its face, in Cu, Se at 0.6 Å, Cu at 1.2 Å, Se at 1.9 Å", "FeSe₂ ends, before relaxing and in one cell of its face, in Se₂, Fe₂ at 0.6 Å, Se₂ at 1.2 Å, Se₂ at 2.9 Å"], "other_endings": ["in the same DFT with CuAlSe₂ ending in Se, Al at 0.6 Å, Se at 1.2 Å, Al at 1.9 Å, which ranks 0.08 J/m² behind: valence offset −0.06 eV, conduction offset −0.81 eV, dipole −0.65 eV and work of separation 0.28 J/m², with a bare ionisation energy of 6.06 eV for CuAlSe₂ and Fe–Se nearest across (its joined cell's furthest atom, of Se, moved 0.64 Å)"], "bonding": "shortest distance across 2.32 Å (Se–Cu, the film's atom first); contacts within 1.17 times their covalent radii and 0.7 Å of both atoms' shortest: Se–Cu 4.4 per nm² at 2.32–2.40 Å, Fe–Se 1.5 per nm² at 2.59 Å", "structure": {"cell_A": [[5.575, 0.0, 0.0], [0.0, 12.344, 0.0], [0.0, 0.0, 60.48]], "symbols": "Se Al Se Al Se Cu Se Cu Se Al Se Al Se Cu Se Cu Se Al Se Al Se Cu Se Cu Se Al Se Al Se Cu Se Cu Se Al Se Al Se Cu Se Cu Se Al Se Al Se Cu Se Cu Se Al Se Al Se Cu Se Cu Se Al Se Al Se Cu Se Cu Se Al Se Al Se Cu Se Cu Se Al Se Al Se Cu Se Cu Se Se Fe Fe Se Se Se Se Fe Fe Se Se Se Se Fe Fe Se Se Se Se Fe Fe Se Se Se Se Fe Fe Se Se Se Se Fe Fe Se Se Se Se Fe Fe Se Se Se Se Fe Fe Se Se Se Se Fe Fe Se Se Se Se Fe Fe Se Se Se Se Fe Fe Se Se Se Se Fe Fe Se Se Se Se Fe Fe Se Se Se Se Fe Fe Se Se Se Se Fe Fe Se Se Se Se Fe Fe Se Se", "substrate_atoms": 80, "positions_from_the_learned_potential_A": [[4.2, 5.33, 6.84], [2.34, 0.84, 8.09], [1.35, 2.93, 7.8], [2.8, 4.65, 8.59], [4.28, 0.42, 9.34], [0.18, 2.3, 9.78], [4.17, 4.07, 10.49], [5.53, 5.96, 11.07], [1.4, 1.68, 11.77], [2.79, 3.53, 12.36], [1.41, 5.39, 12.98], [5.58, 1.07, 13.61], [4.18, 2.93, 14.22], [5.58, 4.79, 14.85], [1.38, 0.47, 15.47], [2.79, 2.33, 16.09], [1.39, 4.2, 16.72], [2.79, 6.05, 17.34], [4.19, 1.73, 17.96], [5.58, 3.59, 18.58], [4.18, 5.44, 19.19], [2.79, 1.14, 19.82], [1.38, 2.99, 20.45], [2.79, 4.85, 21.07], [4.18, 0.54, 21.7], [5.58, 2.39, 22.31], [4.19, 4.25, 22.93], [5.58, 6.11, 23.55], [1.39, 1.79, 24.17], [2.79, 3.65, 24.8], [1.38, 5.51, 25.42], [0.08, 1.13, 26.1], [4.22, 3.03, 26.58], [0.01, 4.88, 27.27], [1.38, 0.53, 28.05], [2.76, 2.46, 28.39], [1.49, 4.38, 29.1], [5.57, 12.32, 30.09], [4.26, 1.94, 30.09], [5.35, 3.94, 30.72], [1.41, 11.5, 6.84], [5.13, 7.01, 8.09], [4.14, 9.1, 7.8], [0.01, 10.82, 8.59], [1.49, 6.59, 9.34], [2.96, 8.47, 9.78], [1.38, 10.24, 10.49], [2.75, 12.13, 11.07], [4.19, 7.85, 11.77], [5.58, 9.7, 12.36], [4.19, 11.56, 12.98], [2.79, 7.25, 13.61], [1.39, 9.1, 14.22], [2.79, 10.96, 14.85], [4.17, 6.65, 15.47], [5.58, 8.5, 16.09], [4.18, 10.37, 16.72], [5.58, 12.22, 17.34], [1.41, 7.91, 17.96], [2.79, 9.76, 18.58], [1.39, 11.62, 19.19], [5.58, 7.31, 19.82], [4.17, 9.16, 20.45], [5.58, 11.02, 21.07], [1.39, 6.71, 21.7], [2.79, 8.57, 22.31], [1.41, 10.42, 22.93], [2.79, 12.28, 23.55], [4.18, 7.96, 24.17], [5.58, 9.83, 24.8], [4.17, 11.68, 25.42], [2.79, 7.36, 26.04], [1.41, 9.21, 26.69], [2.77, 11.08, 27.26], [4.26, 6.79, 27.86], [0.06, 8.62, 28.61], [4.26, 10.53, 29.07], [2.58, 6.5, 29.45], [1.18, 7.97, 30.58], [3.17, 9.09, 30.49], [2.65, 3.67, 53.64], [1.31, 6.76, 53.64], [0.66, 4.57, 52.92], [3.3, 1.49, 52.92], [4.11, 5.39, 52.53], [5.43, 2.31, 52.53], [2.65, 1.57, 50.79], [1.32, 4.65, 50.79], [0.59, 2.45, 50.23], [3.37, 5.54, 50.23], [4.1, 3.32, 49.62], [5.44, 6.4, 49.62], [2.66, 5.57, 47.98], [1.3, 2.48, 47.98], [0.59, 6.42, 47.38], [3.37, 3.34, 47.38], [4.09, 7.28, 46.77], [5.44, 4.19, 46.77], [2.66, 3.35, 45.12], [1.3, 6.44, 45.12], [0.59, 4.21, 44.52], [3.37, 7.29, 44.52], [4.09, 5.06, 43.92], [5.44, 1.97, 43.92], [2.66, 7.31, 42.27], [1.3, 4.22, 42.27], [0.59, 1.99, 41.67], [3.37, 5.08, 41.67], [4.09, 2.84, 41.06], [5.44, 5.93, 41.06], [2.66, 5.09, 39.41], [1.3, 2.0, 39.41], [0.59, 5.94, 38.81], [3.37, 2.86, 38.81], [4.09, 6.8, 38.21], [5.44, 3.71, 38.21], [2.65, 2.87, 36.58], [1.3, 5.98, 36.55], [0.58, 3.75, 35.97], [3.37, 6.83, 35.94], [4.1, 4.63, 35.43], [5.45, 7.7, 35.32], [2.65, 6.9, 33.65], [1.33, 3.81, 33.71], [0.52, 1.58, 33.27], [3.43, 4.65, 33.29], [4.12, 2.53, 32.76], [5.41, 5.49, 32.5], [2.65, 9.85, 53.64], [1.31, 0.59, 53.64], [0.66, 10.75, 52.92], [3.3, 7.66, 52.92], [4.11, 11.57, 52.53], [5.43, 8.48, 52.53], [2.65, 7.74, 50.79], [1.32, 10.82, 50.79], [0.59, 8.62, 50.23], [3.37, 11.71, 50.23], [4.1, 9.49, 49.62], [5.44, 0.23, 49.62], [2.66, 11.74, 47.98], [1.3, 8.66, 47.98], [0.59, 0.25, 47.38], [3.37, 9.51, 47.38], [4.09, 1.11, 46.77], [5.44, 10.36, 46.77], [2.66, 9.53, 45.12], [1.3, 0.27, 45.12], [0.59, 10.38, 44.52], [3.37, 1.12, 44.52], [4.09, 11.23, 43.92], [5.44, 8.15, 43.92], [2.66, 1.14, 42.27], [1.3, 10.39, 42.27], [0.59, 8.16, 41.67], [3.37, 11.25, 41.67], [4.09, 9.02, 41.06], [5.44, 12.1, 41.06], [2.66, 11.26, 39.41], [1.3, 8.18, 39.41], [0.59, 12.11, 38.81], [3.37, 9.03, 38.81], [4.09, 0.63, 38.21], [5.44, 9.88, 38.21], [2.66, 9.05, 36.55], [1.31, 12.12, 36.58], [0.6, 9.92, 35.94], [3.37, 0.65, 35.97], [4.11, 10.8, 35.38], [5.43, 1.52, 35.42], [2.6, 0.69, 33.7], [1.33, 9.98, 33.66], [0.56, 7.74, 33.05], [3.44, 10.82, 33.22], [4.1, 8.68, 32.58], [5.45, 11.78, 32.45]], "relaxed_positions_A": [[4.2, 5.33, 6.84], [2.34, 0.84, 8.09], [1.35, 2.93, 7.8], [2.8, 4.65, 8.59], [4.28, 0.42, 9.34], [0.18, 2.3, 9.78], [4.17, 4.07, 10.49], [5.53, 5.96, 11.07], [1.4, 1.68, 11.77], [2.79, 3.53, 12.36], [1.41, 5.39, 12.98], [5.58, 1.07, 13.61], [4.18, 2.93, 14.22], [5.58, 4.79, 14.85], [1.38, 0.47, 15.47], [2.79, 2.33, 16.09], [1.39, 4.2, 16.72], [2.79, 6.05, 17.34], [4.19, 1.73, 17.96], [5.58, 3.59, 18.58], [4.18, 5.44, 19.19], [2.79, 1.14, 19.82], [1.38, 2.99, 20.45], [2.79, 4.85, 21.07], [4.18, 0.54, 21.7], [5.58, 2.39, 22.31], [4.19, 4.25, 22.93], [5.58, 6.11, 23.55], [1.39, 1.79, 24.17], [2.79, 3.65, 24.8], [1.38, 5.51, 25.42], [0.09, 1.13, 26.12], [4.24, 3.04, 26.54], [0.03, 4.87, 27.28], [1.39, 0.52, 28.07], [2.85, 2.42, 28.38], [1.59, 4.4, 29.05], [5.45, 12.29, 30.23], [4.41, 2.04, 30.04], [5.43, 4.09, 30.63], [1.41, 11.5, 6.84], [5.13, 7.01, 8.09], [4.14, 9.1, 7.8], [0.01, 10.82, 8.59], [1.49, 6.59, 9.34], [2.96, 8.47, 9.78], [1.38, 10.24, 10.49], [2.75, 12.13, 11.07], [4.19, 7.85, 11.77], [5.58, 9.7, 12.36], [4.19, 11.56, 12.98], [2.79, 7.25, 13.61], [1.39, 9.1, 14.22], [2.79, 10.96, 14.85], [4.17, 6.65, 15.47], [5.58, 8.5, 16.09], [4.18, 10.37, 16.72], [5.58, 12.22, 17.34], [1.41, 7.91, 17.96], [2.79, 9.76, 18.58], [1.39, 11.62, 19.19], [5.58, 7.31, 19.82], [4.17, 9.16, 20.45], [5.58, 11.02, 21.07], [1.39, 6.71, 21.7], [2.79, 8.57, 22.31], [1.41, 10.42, 22.93], [2.79, 12.28, 23.55], [4.18, 7.96, 24.17], [5.58, 9.83, 24.8], [4.17, 11.68, 25.42], [2.8, 7.35, 26.05], [1.41, 9.21, 26.7], [2.78, 11.09, 27.28], [4.28, 6.79, 27.88], [0.08, 8.62, 28.62], [4.24, 10.5, 29.12], [2.61, 6.56, 29.48], [1.13, 7.93, 30.64], [3.13, 9.04, 30.53], [2.56, 3.63, 53.73], [1.22, 6.72, 53.73], [0.57, 4.53, 53.01], [3.21, 1.45, 53.01], [4.02, 5.35, 52.62], [5.34, 2.27, 52.62], [2.56, 1.53, 50.88], [1.23, 4.61, 50.87], [0.5, 2.41, 50.32], [3.29, 5.5, 50.32], [4.01, 3.28, 49.71], [5.35, 6.36, 49.71], [2.57, 5.53, 48.07], [1.22, 2.44, 48.07], [0.5, 6.38, 47.47], [3.29, 3.3, 47.47], [4.01, 7.24, 46.86], [5.36, 4.15, 46.86], [2.57, 3.31, 45.21], [1.22, 6.4, 45.21], [0.5, 4.17, 44.61], [3.29, 7.25, 44.61], [4.01, 5.02, 44.01], [5.36, 1.93, 44.01], [2.57, 7.27, 42.36], [1.22, 4.18, 42.36], [0.5, 1.95, 41.75], [3.29, 5.04, 41.75], [4.01, 2.8, 41.15], [5.36, 5.89, 41.15], [2.57, 5.05, 39.5], [1.22, 1.96, 39.5], [0.5, 5.9, 38.9], [3.29, 2.82, 38.9], [4.01, 6.76, 38.29], [5.36, 3.67, 38.29], [2.56, 2.84, 36.66], [1.22, 5.94, 36.64], [0.49, 3.7, 36.06], [3.29, 6.8, 36.03], [4.02, 4.6, 35.5], [5.36, 7.66, 35.39], [2.54, 6.84, 33.73], [1.22, 3.77, 33.78], [0.42, 1.53, 33.37], [3.31, 4.61, 33.4], [3.95, 2.49, 32.84], [5.25, 5.46, 32.54], [2.56, 9.81, 53.73], [1.22, 0.54, 53.73], [0.57, 10.71, 53.01], [3.21, 7.62, 53.01], [4.02, 11.53, 52.62], [5.34, 8.44, 52.62], [2.56, 7.7, 50.88], [1.23, 10.78, 50.87], [0.5, 8.58, 50.32], [3.29, 11.67, 50.32], [4.01, 9.45, 49.71], [5.35, 0.19, 49.71], [2.57, 11.7, 48.07], [1.22, 8.62, 48.07], [0.5, 0.21, 47.47], [3.29, 9.47, 47.47], [4.01, 1.07, 46.86], [5.36, 10.32, 46.86], [2.57, 9.49, 45.21], [1.22, 0.23, 45.21], [0.5, 10.34, 44.61], [3.29, 1.08, 44.61], [4.01, 11.19, 44.01], [5.36, 8.11, 44.01], [2.57, 1.1, 42.36], [1.22, 10.35, 42.36], [0.5, 8.12, 41.75], [3.29, 11.21, 41.75], [4.01, 8.98, 41.15], [5.36, 12.06, 41.15], [2.57, 11.22, 39.5], [1.22, 8.14, 39.5], [0.5, 12.07, 38.9], [3.29, 8.99, 38.9], [4.01, 0.59, 38.29], [5.36, 9.84, 38.29], [2.57, 9.01, 36.64], [1.22, 12.08, 36.66], [0.5, 9.87, 36.02], [3.28, 0.59, 36.07], [4.02, 10.76, 35.46], [5.33, 1.5, 35.5], [2.51, 0.67, 33.79], [1.25, 9.93, 33.75], [0.47, 7.69, 33.14], [3.34, 10.78, 33.32], [4.02, 8.66, 32.64], [5.34, 11.77, 32.57]], "largest_force_eV_per_A": 0.04}, "notes_on_the_results": {"warnings": ["The comparison with measurements had no search of the whole zone, and took every spin–orbit shift from r²SCAN, so it doesn't test how the edges of FeSe₂ are found here."]}, "run_times": ["structure search with the learned potential PET-MAD and D3 (176 atoms): 361 s on 16 vCPUs (AMD EPYC).", "r²SCAN+rVV10 potentials and edges of a bulk crystal in our DFT code, 2 runs (6 to 8 atoms): 6 to 7 s each on 16 vCPUs (AMD EPYC).", "HSE06 band edges of a bulk crystal in our DFT code, 2 runs (6 to 8 atoms): 10 to 12 s each on 16 vCPUs (AMD EPYC).", "r²SCAN+rVV10 relaxation of a slab in our DFT code, 5 runs (80 to 176 atoms): 109 to 1,479 s each on 16 vCPUs (AMD EPYC, Intel Xeon).", "r²SCAN+rVV10 single point of a slab in our DFT code, 5 runs (80 to 176 atoms): 86 to 237 s each on 16 vCPUs (AMD EPYC, Intel Xeon).", "HSE06 band edges of CuAlSe₂, at listed points and over the zone, in our DFT code (8 atoms): 14 s on 16 vCPUs (AMD EPYC).", "HSE06 band edges of FeSe₂, at listed points and over the zone, in our DFT code (6 atoms): 11 s on 16 vCPUs (AMD EPYC)."]}